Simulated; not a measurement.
{"series": "Adsorption of the compounds MCl4 on bare amorphous HfO₂", "what_changes": "the central atom M", "about": "These values are gathered from the members' own records, and the series may have further members that aren't given here. A pair of members is compared in the methods that have both. The methods disagree on it if two put it in opposite orders, each by more than any stated margin, and it's otherwise too close to tell if one is within that margin. Signs are counted likewise. A percentage is null where the mean size is within the margin. Agreement between methods doesn't show that they're right.", "quantities": [{"quantity": "adsorption energy, in eV", "methods_and_checks": ["Plane-wave PAW DFT, with one adsorbate in a periodic slab's cell. A learned potential proposed the poses, r²SCAN+rVV10 relaxed the best, and the other functionals took its lowest structure, which they relaxed again on metals and left as it was elsewhere, so another form may be lower in them. Each value is for the lowest structure found in which the adsorbate stays whole, counted from the clean slab and the free adsorbate, and is negative for binding. A member that reacted in every start, or in effect in its lowest structure, is missing. Reactions weren't searched for and no barrier was calculated, so a member with no remark on a lower product may be only metastable too. Members can also differ in their cell, as each one's coverage shows, and unlike surfaces in their slab's thickness and in how fully they're ended."], "members": [{"member": "SiCl4", "note": "0.8 per nm²; Cl bonded to the surface's Hf at 2.66 Å; the search also met a lower product of a reaction, at -3.28 eV in r²SCAN+rVV10; its class is unchecked against measurements", "r²SCAN+rVV10": -1.58, "rev-vdW-DF2": -1.26, "RPBE-D3": -0.96, "HSE06-D3": -1.74, "ωB97M-V": -1.62}, {"member": "TiCl4", "note": "0.8 per nm²; Ti bonded to the surface's O at 1.84 Å, with 2 Ti–Cl bonds much stretched; its class is unchecked against measurements; its own record has a doubt", "r²SCAN+rVV10": -3.17, "rev-vdW-DF2": -2.67, "RPBE-D3": -2.39, "HSE06-D3": -3.5, "ωB97M-V": -3.38}, {"member": "ZrCl4", "note": "0.8 per nm²; Zr bonded to the surface's O at 2.04 Å, with 1 Zr–Cl bond much stretched; the search also met a lower product of a reaction, at -3.96 eV in r²SCAN+rVV10; its class is unchecked against measurements; its own record has a doubt", "r²SCAN+rVV10": -3.7, "rev-vdW-DF2": -3.18, "RPBE-D3": -2.87, "HSE06-D3": -4.0, "ωB97M-V": -3.96}, {"member": "HfCl4", "note": "0.8 per nm²; Hf bonded to the surface's O at 2.04 Å, with 1 Hf–Cl bond much stretched; the search also met a lower product of a reaction, at -3.98 eV in r²SCAN+rVV10; its class is unchecked against measurements; its own record has a doubt", "r²SCAN+rVV10": -3.71, "rev-vdW-DF2": -3.18, "RPBE-D3": -2.88, "HSE06-D3": -3.98, "ωB97M-V": -3.96}], "agreement": {"margin": 0.05, "all methods": {"on_each_member's_sign": {"agree": 4, "disagree": 0}, "on_each_pair's_order": {"agree": 5, "disagree": 0, "too_close_to_tell": 1}}, "rev-vdW-DF2 against r²SCAN+rVV10": {"on_each_member's_sign": {"agree": 4, "disagree": 0}, "on_each_pair's_order": {"agree": 5, "disagree": 0, "too_close_to_tell": 1}, "mean_difference": 0.467, "mean_absolute_difference_as_percent_of_the_mean_size": 15.4, "mean_absolute_difference_in_changes_between_members_as_percent_of_their_mean_size": 9.4}, "RPBE-D3 against r²SCAN+rVV10": {"on_each_member's_sign": {"agree": 4, "disagree": 0}, "on_each_pair's_order": {"agree": 5, "disagree": 0, "too_close_to_tell": 1}, "mean_difference": 0.765, "mean_absolute_difference_as_percent_of_the_mean_size": 25.2, "mean_absolute_difference_in_changes_between_members_as_percent_of_their_mean_size": 9.8}, "HSE06-D3 against r²SCAN+rVV10": {"on_each_member's_sign": {"agree": 4, "disagree": 0}, "on_each_pair's_order": {"agree": 5, "disagree": 0, "too_close_to_tell": 1}, "mean_difference": -0.265, "mean_absolute_difference_as_percent_of_the_mean_size": 8.7, "mean_absolute_difference_in_changes_between_members_as_percent_of_their_mean_size": 7.8}, "ωB97M-V against r²SCAN+rVV10": {"on_each_member's_sign": {"agree": 4, "disagree": 0}, "on_each_pair's_order": {"agree": 5, "disagree": 0, "too_close_to_tell": 1}, "mean_difference": -0.19, "mean_absolute_difference_as_percent_of_the_mean_size": 6.2, "mean_absolute_difference_in_changes_between_members_as_percent_of_their_mean_size": 10.1}}}]}